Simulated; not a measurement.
{"formula": "YZn3Sb3", "space_group": "P6_3/mmc", "property": "Bader charges", "method": {"name": "r²SCAN+rVV10, with Bader's analysis of the density", "program": "our DFT code", "known_error": "In our tests on over 100 crystals, our DFT code's and VASP's mean charges of an element differed by 0.01 e in the median, and by about 0.3 e at most, in perchlorates, where our DFT code's match a calculation with all the electrons."}, "notes": ["Sites are numbered by element in the order of the structure's list, and are given only where an element's atoms differ by 0.05 e or more.", "A Bader charge is not an oxidation state: in a salt it's usually smaller, and in an alloy it also counts how the atoms share the space.", "Our own script averages the atoms' charges, and gives any maximum of the density on a bond between two like atoms of a non-metal or metalloid to those atoms.", "The values leave out spin–orbit coupling."], "caution": "The crystal's structure or ground state is in some doubt; see the notes after the results.", "structure": {"cell": {"a": 4.398, "c": 21.589}, "sites": [["Y", "2a", 0, 0, 0], ["Zn", "2c", "1/3", "2/3", 0.25], ["Zn", "4f", "1/3", "2/3", 0.6262], ["Sb", "2d", "1/3", "2/3", 0.75], ["Sb", "4f", "1/3", "2/3", 0.0848]], "relaxed_in": "r²SCAN+rVV10", "starting_structure": "a guess, made by putting other elements into another crystal's structure, and relaxing or resizing it with learned potentials"}, "values": {"mean_charges_e": {"Y": 1.74, "Zn": 0.37, "Sb": -0.95}, "charges_of_unlike_sites_e": {"Sb1": -0.52, "Sb2": -1.17}, "mean_basin_volumes_Å3": {"Y": 17.1, "Zn": 18.1, "Sb": 36.5}}, "ground_state": {"method": "r²SCAN+rVV10", "program": "our DFT code", "energy_above_hull_meV_per_atom": 45, "magnetic_order": "none"}, "notes_on_the_results": {"notes": ["The remaining notes are on the crystal's structure and ground state.", "In r²SCAN+rVV10, a gap as narrow as this crystal's is often half the real one, or less.", "Spin–orbit coupling takes the ground state's density of states at the Fermi level from 0.00 to 0.06 per eV per atom."]}, "run_times": {"this_property": ["Our DFT code, r²SCAN+rVV10 single point with Bader charges (14 atoms, 363 k-points): 14 s on 16 vCPUs (Intel Xeon)."]}}